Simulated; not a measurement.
{"subject": "Diffusion of the Si interstitial along the coincidence interface of B20 CoSi(001) with N-terminated TiN(111)", "series": ["Interstitials diffusing along the coincidence interface of B20 CoSi(001) with N-terminated TiN(111), in which the moving element changes", "Diffusion of the Si interstitial along interfaces of CoSi (B20), in which the liner or cap changes"], "method": "Plane-wave PAW r²SCAN, at a cutoff of 510 eV, with no spin–orbit coupling, zero-point energy, tunnelling or entropy. The periodic cell has 249 sites and one defect, 8.8 Å from its images. Its size is fixed, as are the atoms at its second interface, 13.5 Å away through the CoSi and 8.8 Å on the other side. The perfect crystal's cell has 128 sites, and meshes that are about as dense. The perfect crystal's lowest form was also relaxed in r²SCAN in a cell of 432 sites. That changes its lowest energy by -0.32 eV in r²SCAN, and the segregation energies count from there. PBEsol and RPBE take r²SCAN's change. The perfect crystal's barriers are still the smaller cell's. A learned potential proposed the defect's forms and the hops between them, some of several atoms at once, from 4.5 Å into the CoSi, where heights are negative, to 1.0 Å beyond the interface. An optimiser of ours then relaxed on r²SCAN's forces the forms that might be lowest, and the forms and saddles of the lowest routes, aiming at 0.03 eV/Å, on 3 k-points and with a Gaussian smearing of 0.25 eV. Those runs had no spin. Hops in which atoms pass from site to site in a ring round the cell, or that take an antisite about half its width from the rest of the defect, were left out. Each relaxed hop was traced from end to end, in steps that move no atom by more than about 1 Å, so a short one may have no points but its ends and its top. No frequencies were calculated. Each energy is a single point on 24 k-points, with a search for lower electronic states, extrapolated from a smearing of 0.15 eV. There the program solves a few k-points and interpolates to the rest, and the search's trials take a coarser mesh. The other methods are such single points on r²SCAN's deciding structures, on 24 k-points, scaled to their own volume of CoSi: PBEsol (480 eV, lengths × 1.0007) and RPBE (480 eV, lengths × 1.0174). Lengths, charges and moments are r²SCAN's. A route is a chain of hops that carries the defect on without end, at least partly along the named direction, and its migration barrier is its highest point over that defect's lowest form. Forms with Si on the other element's site, beside an extra atom of that, were sought too, and a barrier counts from one if it's lowest. Hops to them weren't sought systematically, though any that turned up count, and that atom wasn't followed away. The clean interface has the crystal's composition, and a strongly bound defect may mean that a real one doesn't. Each migration barrier counts from the lowest state in its own cell, so where the interface binds the mover it can have a higher one than the crystal and still carry more.", "known_errors": "In random cases without a gap, a second search, twice as hard and on another potential, changed the easiest direction's value by 0.03 eV on average (2% of the mean value), and by over 0.1 eV in 4 of 32, and the other direction's by 0.02 eV on average (1% of the mean value), and by over 0.1 eV in 3 of 32. In tests, mostly of metals' grain boundaries, a new search in a cell of about twice the area changed the easiest direction's value by 0.15 eV on average (8% of the mean value), and by over 0.1 eV in 7 of 12, and the other direction's by 0.13 eV on average (6% of the mean value), and by over 0.1 eV in 3 of 11. One ordered boundary or interface at 0 K isn't a real one, which is more disordered and has many routes. ", "lab_check": "This sort missed its lab check, of activation energies along wires' interfaces. Differences between liners or caps were off by 0.39 eV, or 128% of their measured size. Real liners and caps are often amorphous, and ours are crystals.", "clean_interface": {"method": "r²SCAN", "surface_cells_of_wire_and_partner": [6, 15], "angle_between_their_shortest_lattice_vectors_deg": 0.0, "wire_strain_percent": 0, "partner_principal_strains_percent": [1.5, -2.4], "wire_thickness_A": 13.5, "partner_thickness_A": 8.8, "wire_atoms_in_a_full_layer": 24, "wire_atoms_added_at_the_interface": 0, "wires_outer_layers": [{"atoms": 24, "spacing_from_the_partners_first_layer_A": 2.03}], "pairs_across_the_interface": {"Co-N": {"shortest_A": 1.83, "within_2.36_A": {"pairs_per_nm2": 7.8, "mean_A": 1.98}}, "Co-Ti": {"shortest_A": 2.67, "within_3.43_A": {"pairs_per_nm2": 9.5, "mean_A": 3.05}}, "Si-N": {"shortest_A": 1.73, "within_2.18_A": {"pairs_per_nm2": 6.9, "mean_A": 1.8}}, "Si-Ti": {"shortest_A": 2.82, "within_3.25_A": {"pairs_per_nm2": 9.5, "mean_A": 3.06}}}, "work_of_separation_J_m2": 1.67, "work_of_adhesion_against_a_perfect_face_J_m2": 1.67, "work_of_parting_one_layer_within_the_wire_J_m2": 3.31, "doubts": ["Some of these results are doubtful; see the notes after them."], "found_by": "learned potentials' searches over translations and the number of the wire's formula units, with the lowest forms relaxed in r²SCAN. The orientation and termination were chosen, and the interface was kept sharp.", "notes_on_the_results": {"doubts": ["It has an electronic state 0.53 eV a cell below the one in which it was relaxed."]}}, "doubts": ["Some of these results are doubtful; see the notes after them."], "in_the_perfect_crystal": [{"defect": "the Si interstitial", "searched": {"PET-MAD": {"starts": 164, "forms": 5, "paths": 324}, "r²SCAN": {"forms": 5, "paths": 11, "further_tops_looked_at": 16}}, "forms": [{"form": "A", "antisites": ["Si on Co"], "atoms_between_sites": ["Co"], "Si_atom_farthest_off_a_site": {"neighbours_A": {"Co": [2.04, 2.46, 2.46, 2.46], "Si": [2.27, 2.43, 2.43, 2.43]}, "next_atom_beyond_those_A": 2.78, "Voronoi_volume_A3": 10.9, "from_the_nearest_Si_site_A": 2.07, "Bader_charge_e": 0.74}, "host_atoms_well_off_their_sites": 2, "over_the_lowest_form_eV": {"r²SCAN": 0.0}}, {"form": "B", "atoms_between_sites": ["Si"], "Si_atom_farthest_off_a_site": {"neighbours_A": {"Co": [2.12, 2.32, 2.32, 2.32, 2.47, 2.47, 2.47], "Si": [2.15, 2.15, 2.15]}, "next_atom_beyond_those_A": 3.4, "Voronoi_volume_A3": 8.9, "from_the_nearest_Si_site_A": 1.57}, "host_atoms_well_off_their_sites": 1, "over_the_lowest_form_eV": {"r²SCAN": 0.55}}, {"form": "C", "atoms_between_sites": ["Si", "Si"], "Si_atom_farthest_off_a_site": {"neighbours_A": {"Co": [2.14, 2.21, 2.26, 2.37, 2.38, 2.38], "Si": [2.14, 2.17, 2.19]}, "next_atom_beyond_those_A": 2.99, "Voronoi_volume_A3": 9.0, "from_the_nearest_Si_site_A": 1.23}, "host_atoms_well_off_their_sites": 2, "over_the_lowest_form_eV": {"r²SCAN": 0.59}}, {"form": "D", "antisites": ["Si on Co"], "atoms_between_sites": ["Co"], "Si_atom_farthest_off_a_site": {"neighbours_A": {"Co": [2.03, 2.29, 2.37, 2.42, 2.55], "Si": [2.21, 2.41, 2.44, 2.63, 2.65, 2.66]}, "next_atom_beyond_those_A": 3.22, "Voronoi_volume_A3": 10.2, "from_the_nearest_Si_site_A": 1.82}, "host_atoms_well_off_their_sites": 2, "over_the_lowest_form_eV": {"r²SCAN": 0.75}}, {"form": "E", "antisites": ["Si on Co"], "atoms_between_sites": ["Co", "Si"], "Si_atom_farthest_off_a_site": {"neighbours_A": {"Co": [2.03, 2.2, 2.33, 2.6], "Si": [2.27, 2.43, 2.46, 2.5, 2.51]}, "next_atom_beyond_those_A": 2.85, "Voronoi_volume_A3": 10.3, "from_the_nearest_Si_site_A": 1.98, "Bader_charge_e": 0.61}, "host_atoms_well_off_their_sites": 3, "over_the_lowest_form_eV": {"r²SCAN": 0.78}}], "main_hops": [{"hop": 1, "between_forms": ["C", "C"], "atoms_that_move_A": [["Si", 0.78]], "Si_at_the_top": {"neighbours_A": {"Co": [2.06, 2.08, 2.42, 2.44, 2.47, 2.56], "Si": [2.14, 2.31, 2.33]}, "next_atom_beyond_those_A": 2.69, "Voronoi_volume_A3": 9.6}, "top": "Its higher end, as no barrier was found between the two.", "top_over_its_two_ends_eV": {"r²SCAN": [0.0, 0.0]}, "top_over_the_lowest_form_eV": {"r²SCAN": 0.59}}, {"hop": 2, "between_forms": ["C", "C"], "atoms_that_move_A": [["Si", 1.22], ["Si", 1.15], ["Si", 1.08]], "Si_at_the_top": {"neighbours_A": {"Co": [2.12, 2.13, 2.21, 2.26, 2.43], "Si": [2.12, 2.15, 2.19]}, "next_atom_beyond_those_A": 2.77, "Voronoi_volume_A3": 8.8}, "top_over_its_two_ends_eV": {"r²SCAN": [0.22, 0.22]}, "top_over_the_lowest_form_eV": {"r²SCAN": 0.8}}], "lowest_route_in_any_direction": {"hops_in_a_repeat": 4, "repeat_A": 4.38, "highest_hop": 2, "migration_barrier_eV": {"r²SCAN": 0.8, "PBEsol": 0.77, "RPBE": 0.69}}}], "at_the_interface": [{"defect": "the Si interstitial", "searched": {"PET-MAD": {"starts": 396, "forms": 91, "paths": 823}, "r²SCAN": {"forms": 20, "paths": 16, "further_tops_looked_at": 16}}, "forms": [{"form": "A", "antisites": ["Si on Co"], "atoms_between_sites": ["Co"], "Si_atom_farthest_off_a_site": {"height_A": -0.68, "neighbours_A": {"N": [1.73]}, "next_atom_beyond_those_A": 2.13, "Voronoi_volume_A3": 11.5, "from_the_nearest_Si_site_A": 2.15, "Bader_charge_e": 1.29, "moment_muB": -0.02}, "host_atoms_well_off_their_sites": 2, "over_the_lowest_form_eV": {"r²SCAN": 0.0}}, {"form": "B", "atoms_between_sites": ["Si", "Si", "Si"], "Si_atom_farthest_off_a_site": {"height_A": 0.03, "neighbours_A": {"N": [1.77, 1.77, 1.87], "Co": [2.11, 2.28]}, "next_atom_beyond_those_A": 2.62, "Voronoi_volume_A3": 8.9, "from_the_nearest_Si_site_A": 1.95, "Bader_charge_e": 2.4, "moment_muB": -0.0}, "host_atoms_well_off_their_sites": 3, "over_the_lowest_form_eV": {"r²SCAN": 0.11}}, {"form": "C", "atoms_between_sites": ["Si", "Si"], "Si_atom_farthest_off_a_site": {"height_A": 0.13, "neighbours_A": {"N": [1.73, 1.77, 1.84]}, "next_atom_beyond_those_A": 2.16, "Voronoi_volume_A3": 8.2, "from_the_nearest_Si_site_A": 1.91, "Bader_charge_e": 2.37, "moment_muB": -0.01}, "host_atoms_well_off_their_sites": 2, "over_the_lowest_form_eV": {"r²SCAN": 0.21}}, {"form": "D", "atoms_between_sites": ["Si", "Si"], "Si_atom_farthest_off_a_site": {"height_A": -0.2, "neighbours_A": {"N": [1.75, 1.79]}, "next_atom_beyond_those_A": 2.21, "Voronoi_volume_A3": 9.3, "from_the_nearest_Si_site_A": 1.6, "Bader_charge_e": 1.95, "moment_muB": -0.01}, "host_atoms_well_off_their_sites": 2, "over_the_lowest_form_eV": {"r²SCAN": 0.56}}, {"form": "E", "atoms_between_sites": ["Co", "Si"], "Si_atom_farthest_off_a_site": {"height_A": -0.72, "neighbours_A": {"N": [1.72]}, "next_atom_beyond_those_A": 2.13, "Voronoi_volume_A3": 10.8, "from_the_nearest_Si_site_A": 2.2, "Bader_charge_e": 1.39, "moment_muB": -0.02}, "host_atoms_well_off_their_sites": 2, "over_the_lowest_form_eV": {"r²SCAN": 0.62}}, {"form": "F", "atoms_between_sites": ["Si"], "Si_atom_farthest_off_a_site": {"height_A": 0.13, "neighbours_A": {"N": [1.74, 1.77, 1.79]}, "next_atom_beyond_those_A": 2.19, "Voronoi_volume_A3": 8.2, "from_the_nearest_Si_site_A": 2.13, "Bader_charge_e": 2.43, "moment_muB": -0.0}, "host_atoms_well_off_their_sites": 1, "over_the_lowest_form_eV": {"r²SCAN": 0.64}}, {"form": "G", "atoms_between_sites": ["Co", "Si", "Si", "Si", "Si"], "Si_atom_farthest_off_a_site": {"height_A": -0.72, "neighbours_A": {"N": [1.73]}, "next_atom_beyond_those_A": 2.11, "Voronoi_volume_A3": 11.4, "from_the_nearest_Si_site_A": 2.29, "Bader_charge_e": 1.45, "moment_muB": -0.01}, "host_atoms_well_off_their_sites": 5, "over_the_lowest_form_eV": {"r²SCAN": 0.67}}, {"form": "H", "atoms_between_sites": ["Si", "Si"], "Si_atom_farthest_off_a_site": {"height_A": -0.01, "neighbours_A": {"N": [1.78, 1.8, 1.81], "Co": [2.09]}, "next_atom_beyond_those_A": 2.5, "Voronoi_volume_A3": 9.1, "from_the_nearest_Si_site_A": 1.98, "Bader_charge_e": 2.5, "moment_muB": -0.01}, "host_atoms_well_off_their_sites": 2, "over_the_lowest_form_eV": {"r²SCAN": 0.67}}, {"form": "I", "antisites": ["Si on Co"], "atoms_between_sites": ["Co", "Si"], "Si_atom_farthest_off_a_site": {"height_A": -0.7, "neighbours_A": {"N": [1.73]}, "next_atom_beyond_those_A": 2.13, "Voronoi_volume_A3": 11.8, "from_the_nearest_Si_site_A": 2.2, "Bader_charge_e": 1.27, "moment_muB": -0.02}, "host_atoms_well_off_their_sites": 3, "over_the_lowest_form_eV": {"r²SCAN": 0.81}}, {"form": "J", "atoms_between_sites": ["Si"], "Si_atom_farthest_off_a_site": {"height_A": 0.06, "neighbours_A": {"N": [1.74, 1.75, 1.82]}, "next_atom_beyond_those_A": 2.11, "Voronoi_volume_A3": 8.3, "from_the_nearest_Si_site_A": 2.13, "Bader_charge_e": 2.58, "moment_muB": 0.0}, "host_atoms_well_off_their_sites": 1, "over_the_lowest_form_eV": {"r²SCAN": 0.86}}, {"form": "K", "atoms_between_sites": ["Si", "Si"], "Si_atom_farthest_off_a_site": {"height_A": -0.04, "neighbours_A": {"N": [1.76, 1.77, 1.84], "Co": [2.17]}, "next_atom_beyond_those_A": 2.56, "Voronoi_volume_A3": 9.2, "from_the_nearest_Si_site_A": 1.57, "Bader_charge_e": 2.34, "moment_muB": 0.0}, "host_atoms_well_off_their_sites": 2, "over_the_lowest_form_eV": {"r²SCAN": 0.87}}, {"form": "L", "atoms_between_sites": ["Si"], "Si_atom_farthest_off_a_site": {"height_A": 0.0, "neighbours_A": {"N": [1.73, 1.77, 1.89], "Co": [2.08]}, "next_atom_beyond_those_A": 2.33, "Voronoi_volume_A3": 8.3, "from_the_nearest_Si_site_A": 2.19, "Bader_charge_e": 2.51, "moment_muB": -0.01}, "host_atoms_well_off_their_sites": 1, "over_the_lowest_form_eV": {"r²SCAN": 0.98}}, {"form": "M", "antisites": ["Si on Co"], "atoms_between_sites": ["Co"], "Si_atom_farthest_off_a_site": {"height_A": -0.61, "neighbours_A": {"N": [1.71]}, "next_atom_beyond_those_A": 2.08, "Voronoi_volume_A3": 11.0, "from_the_nearest_Si_site_A": 2.05, "Bader_charge_e": 1.4, "moment_muB": -0.02}, "host_atoms_well_off_their_sites": 2, "over_the_lowest_form_eV": {"r²SCAN": 1.07}}, {"form": "N", "atoms_between_sites": ["Si", "Si", "Si"], "Si_atom_farthest_off_a_site": {"height_A": -0.06, "neighbours_A": {"N": [1.78, 1.81, 1.83], "Co": [2.06]}, "next_atom_beyond_those_A": 2.36, "Voronoi_volume_A3": 8.6, "from_the_nearest_Si_site_A": 2.04, "Bader_charge_e": 2.5, "moment_muB": -0.01}, "host_atoms_well_off_their_sites": 3, "over_the_lowest_form_eV": {"r²SCAN": 1.14}}, {"form": "O", "atoms_between_sites": ["Co", "Si", "Si"], "Si_atom_farthest_off_a_site": {"height_A": 0.05, "neighbours_A": {"N": [1.75, 1.81, 1.89], "Co": [2.15, 2.18]}, "next_atom_beyond_those_A": 2.52, "Voronoi_volume_A3": 8.5, "from_the_nearest_Si_site_A": 1.9, "Bader_charge_e": 2.27, "moment_muB": -0.0}, "host_atoms_well_off_their_sites": 2, "over_the_lowest_form_eV": {"r²SCAN": 1.17}}, {"form": "P", "atoms_between_sites": ["Si", "Si", "Si"], "Si_atom_farthest_off_a_site": {"height_A": 0.09, "neighbours_A": {"N": [1.73, 1.77, 1.88]}, "next_atom_beyond_those_A": 2.17, "Voronoi_volume_A3": 8.9, "from_the_nearest_Si_site_A": 1.89, "Bader_charge_e": 2.3, "moment_muB": -0.01}, "host_atoms_well_off_their_sites": 3, "over_the_lowest_form_eV": {"r²SCAN": 1.2}}, {"form": "Q", "atoms_between_sites": ["Co", "Si", "Si"], "Si_atom_farthest_off_a_site": {"height_A": -0.55, "neighbours_A": {"N": [1.69]}, "next_atom_beyond_those_A": 2.04, "Voronoi_volume_A3": 12.3, "from_the_nearest_Si_site_A": 2.06, "Bader_charge_e": 1.59, "moment_muB": -0.01}, "host_atoms_well_off_their_sites": 3, "over_the_lowest_form_eV": {"r²SCAN": 1.68}}], "main_hops": [{"hop": 1, "between_forms": ["K", "L"], "atoms_that_move_A": [["Si", 1.4], ["Si", 1.04]], "Si_at_the_top": {"height_A": -0.61, "neighbours_A": {"N": [1.94, 2.15, 2.46], "Co": [2.2, 2.27, 2.41]}, "next_atom_beyond_those_A": 2.63, "Voronoi_volume_A3": 10.4, "Bader_charge_e": 1.35, "moment_muB": -0.03}, "top_over_its_two_ends_eV": {"r²SCAN": [0.34, 0.23]}, "top_over_the_lowest_form_eV": {"r²SCAN": 1.21}}, {"hop": 2, "between_forms": ["C", "P"], "atoms_that_move_A": [["Si", 1.2]], "Si_at_the_top": {"height_A": -0.44, "neighbours_A": {"N": [1.7]}, "next_atom_beyond_those_A": 2.09, "Voronoi_volume_A3": 11.0, "Bader_charge_e": 1.89, "moment_muB": -0.02}, "top_over_its_two_ends_eV": {"r²SCAN": [1.1, 0.1]}, "top_over_the_lowest_form_eV": {"r²SCAN": 1.3}}, {"hop": 3, "between_forms": ["P", "N"], "atoms_that_move_A": [["Si", 1.88], ["Si", 0.97]], "Si_at_the_top": {"height_A": -0.14, "neighbours_A": {"N": [1.72, 1.76], "Co": [2.05]}, "next_atom_beyond_those_A": 2.47, "Voronoi_volume_A3": 10.5, "Bader_charge_e": 2.19, "moment_muB": 0.0}, "top_over_its_two_ends_eV": {"r²SCAN": [0.3, 0.36]}, "top_over_the_lowest_form_eV": {"r²SCAN": 1.51}}, {"hop": 4, "between_forms": ["L", "N"], "atoms_that_move_A": [["Si", 1.04], ["Si", 1.02]], "Si_at_the_top": {"height_A": -1.66, "neighbours_A": {"Co": [2.35, 2.36, 2.41, 2.43, 2.45, 2.46], "Si": [2.57, 2.61, 2.64, 2.76, 2.8], "N": [2.69]}, "next_atom_beyond_those_A": 3.37, "Voronoi_volume_A3": 11.7, "Bader_charge_e": 0.4, "moment_muB": -0.0}, "top_over_its_two_ends_eV": {"r²SCAN": [0.56, 0.4]}, "top_over_the_lowest_form_eV": {"r²SCAN": 1.54}}, {"hop": 5, "between_forms": ["C", "O"], "atoms_that_move_A": [["Si", 1.78]], "Si_at_the_top": {"height_A": -0.45, "neighbours_A": {"N": [1.82, 1.99], "Co": [2.17]}, "next_atom_beyond_those_A": 2.41, "Voronoi_volume_A3": 11.6, "Bader_charge_e": 1.33, "moment_muB": 0.0}, "top_over_its_two_ends_eV": {"r²SCAN": [1.45, 0.49]}, "top_over_the_lowest_form_eV": {"r²SCAN": 1.66}}, {"hop": 6, "between_forms": ["G", "C"], "atoms_that_move_A": [["Si", 2.29], ["Si", 1.4], ["Co", 1.24]], "Si_at_the_top": {"height_A": -0.56, "neighbours_A": {"N": [1.8, 2.11], "Co": [2.19, 2.26], "Si": [2.34, 2.39]}, "next_atom_beyond_those_A": 2.52, "Voronoi_volume_A3": 10.4, "Bader_charge_e": 1.29, "moment_muB": 0.02}, "top_over_its_two_ends_eV": {"r²SCAN": [1.37, 1.83]}, "top_over_the_lowest_form_eV": {"r²SCAN": 2.04}}, {"hop": 7, "between_forms": ["I", "J"], "atoms_that_move_A": [["Si", 2.39], ["Si", 2.16], ["Co", 1.64]], "Si_at_the_top": {"height_A": -0.22, "neighbours_A": {"N": [1.78, 1.78]}, "next_atom_beyond_those_A": 2.19, "Voronoi_volume_A3": 10.9, "Bader_charge_e": 1.84, "moment_muB": 0.01}, "top_over_its_two_ends_eV": {"r²SCAN": [1.41, 1.36]}, "top_over_the_lowest_form_eV": {"r²SCAN": 2.22}}, {"hop": 8, "between_forms": ["M", "Q"], "atoms_that_move_A": [["Si", 1.68]], "Si_at_the_top": {"height_A": -0.3, "neighbours_A": {"N": [1.67]}, "next_atom_beyond_those_A": 2.11, "Voronoi_volume_A3": 11.4, "Bader_charge_e": 1.75, "moment_muB": 0.0}, "top_over_its_two_ends_eV": {"r²SCAN": [1.28, 0.67]}, "top_over_the_lowest_form_eV": {"r²SCAN": 2.35}}], "lowest_route_along_[100]": {"hops_in_a_repeat": 6, "repeat_A": {"[100]": 8.76, "[010]": 0.0}, "highest_hop": 4, "migration_barrier_eV": {"r²SCAN": 1.54, "PBEsol": 1.19, "RPBE": 1.5}}, "lowest_route_along_[010]": {"hops_in_a_repeat": 10, "repeat_A": {"[100]": 13.15, "[010]": 13.15}, "highest_hop": 8, "migration_barrier_eV": {"r²SCAN": 2.35, "PBEsol": 2.02, "RPBE": 1.91}}}], "result": {"in the perfect crystal": {"migration_barrier_eV": {"r²SCAN": 0.8, "PBEsol": 0.77, "RPBE": 0.69}}, "along [100]": {"migration_barrier_eV": {"r²SCAN": 1.54, "PBEsol": 1.19, "RPBE": 1.5}}, "along [010]": {"migration_barrier_eV": {"r²SCAN": 2.35, "PBEsol": 2.02, "RPBE": 1.91}}, "segregation_energy_eV_negative_if_bound": {"r²SCAN": -5.97, "PBEsol": -5.66, "RPBE": -5.38}, "easiest_top_over_the_lowest_state_in_the_perfect_crystal_eV": {"r²SCAN": -4.43, "PBEsol": -4.46, "RPBE": -3.88}, "easiest_direction_less_the_perfect_crystal_eV": {"r²SCAN": 0.74, "PBEsol": 0.43, "RPBE": 0.81}, "agreement": "The methods agree on the sign. In r²SCAN, PBEsol and RPBE the migration barrier is higher along the interface. They span 0.38 eV, or 47% of the largest.", "with_the_segregation_energy_counted": {"about": "That difference plus the segregation energy is the change in the activation energy of the flux that this defect carries, while it's dilute and in equilibrium with the perfect crystal. A strongly bound one soon fills its sites, and then gains less. Another defect may carry more.", "easiest_direction_less_the_perfect_crystal_eV": {"r²SCAN": -5.24, "PBEsol": -5.23, "RPBE": -4.57}, "agreement": "The methods agree on the sign. In r²SCAN, PBEsol and RPBE that flux has a lower activation energy along the interface. They span 0.67 eV, or 13% of the largest."}, "log10_rates": {"about": "The common logarithm of (kT/h) exp(−E/kT), per second, with that migration barrier as E. The prefactor is assumed, and entropies and correlation are left out, so it may be off by a few powers of ten. It's for a defect that is already there.", "at_100_C": {"easiest direction": {"r²SCAN": -7.9, "PBEsol": -3.2, "RPBE": -7.4, "spread": 4.7}, "perfect crystal": {"r²SCAN": 2.1, "PBEsol": 2.5, "RPBE": 3.6, "spread": 1.5}}, "at_400_C": {"easiest direction": {"r²SCAN": 1.6, "PBEsol": 4.2, "RPBE": 1.9, "spread": 2.6}, "perfect crystal": {"r²SCAN": 7.2, "PBEsol": 7.4, "RPBE": 8.0, "spread": 0.8}}}}, "structures": {"of": "the Si interstitial, at the interface, relaxed in r²SCAN", "cell_A": [[8.7644, 0.0, 0.0], [-4.3822, 13.1466, 0.0], [0.7467, -0.1852, 22.2947]], "interface_at_z_A": 11.15, "symbols": "Co Co Co Co Co Co Co Co Co Co Co Co Ti Ti Ti Ti Ti Ti Ti Ti Ti Ti Ti Ti Ti Ti Ti N N N N N N N N N N N N N N N Si Si Si Si Si Si Si Si Si Si Si Si Co Co Co Co Co Co Co Co Co Co Co Co Co Co Co Co Co Co Co Co Co Co Co Co Co Co Co Co Co Co Co Co Co Co Co Co Co Co Co Co Co Co Co Co Co Co Co Co Co Co Co Co Co Co Co Co Co Co Co Co N N N N N N N N N N N N N N N Ti Ti Ti Ti Ti Ti Ti Ti Ti Ti Ti Ti Ti Ti Ti N N N N N N N N N N N N N N N Ti Ti Ti Ti Ti Ti Ti Ti Ti Ti Ti Ti Ti Ti Ti N N N N N N N N N N N N N N N Si Si Si Si Si Si Si Si Si Si Si Si Si Si Si Si Si Si Si Si Si Si Si Si Si Si Si Si Si Si Si Si Si Si Si Si Si Si Si Si Si Si Si Si Si Si Si Si Si Si Si Si Si Si Si Si Si Si Si Si Si", "lowest_form_A": [[2.19, 0.26, 20.64], [2.17, 4.98, 20.78], [2.13, 9.24, 20.64], [6.23, 0.25, 20.74], [6.24, 5.01, 20.77], [-2.13, 9.06, 20.65], [-1.06, 11.27, 21.85], [3.29, 2.58, 21.79], [3.35, 7.0, 21.85], [3.39, 11.31, 21.54], [7.63, 2.66, 21.03], [-0.96, 6.96, 21.7], [0.03, 7.05, 18.05], [7.4, 4.31, 18.06], [-1.31, 9.66, 18.14], [5.98, 6.96, 17.9], [4.49, 4.38, 17.97], [-2.78, 12.29, 18.07], [4.48, 9.56, 18.07], [3.06, 6.92, 18.03], [1.6, 4.38, 18.03], [0.09, 1.75, 17.89], [3.06, 12.15, 18.19], [1.58, 9.6, 18.06], [6.02, 1.68, 18.02], [0.12, 12.3, 17.92], [3.07, 1.72, 18.06], [-1.41, 7.95, 19.09], [5.95, 5.24, 18.94], [-2.85, 10.47, 19.24], [4.56, 7.7, 19.06], [3.01, 5.2, 19.04], [8.91, 0.1, 19.11], [3.03, 10.43, 19.18], [1.57, 7.88, 19.21], [0.08, 5.27, 19.01], [7.46, 2.6, 19.04], [5.96, -0.02, 18.96], [0.19, 10.66, 19.1], [4.57, 2.64, 19.04], [3.08, 0.03, 19.01], [1.53, 2.6, 18.97], [-3.1, 11.27, 20.81], [1.3, 2.8, 20.68], [1.28, 7.08, 20.81], [0.89, 11.25, 20.68], [5.29, 2.73, 20.65], [5.33, 7.13, 20.63], [4.17, 0.26, 21.62], [4.19, 4.74, 21.66], [4.22, 9.08, 21.67], [8.55, 0.3, 20.89], [-0.21, 4.94, 20.76], [-0.11, 9.06, 21.65], [4.82, 10.55, 0.61], [0.28, 1.77, 0.29], [0.41, 6.2, 0.62], [0.46, 10.61, 0.62], [4.82, 1.88, 0.49], [4.82, 6.25, 0.66], [-0.83, 12.79, 1.53], [3.58, 4.0, 1.53], [3.56, 8.41, 1.57], [3.54, 12.79, 1.49], [-0.85, 3.96, 1.52], [-0.82, 8.38, 1.55], [1.33, 0.56, 2.76], [1.34, 4.9, 2.79], [1.35, 9.33, 2.8], [5.74, 0.57, 2.74], [5.74, 4.9, 2.77], [5.73, 9.3, 2.8], [-1.76, 11.51, 3.7], [2.61, 2.72, 3.67], [2.63, 7.1, 3.7], [2.63, 11.52, 3.67], [7.0, 2.72, 3.67], [-1.75, 7.1, 3.7], [4.82, 10.6, 4.94], [0.44, 1.82, 4.95], [0.43, 6.19, 4.97], [0.42, 10.61, 4.93], [4.83, 1.82, 4.95], [4.82, 6.18, 4.96], [-0.83, 12.77, 5.87], [3.55, 3.98, 5.86], [3.55, 8.38, 5.85], [3.54, 12.79, 5.84], [-0.84, 4.0, 5.86], [-0.84, 8.39, 5.87], [1.41, 0.55, 7.1], [1.37, 4.93, 7.13], [1.34, 9.34, 6.95], [5.74, 0.52, 7.12], [5.76, 4.9, 7.12], [5.78, 9.31, 7.12], [-1.75, 11.48, 8.02], [2.67, 2.71, 8.07], [2.6, 7.11, 8.05], [2.62, 11.48, 8.05], [7.01, 2.76, 8.09], [-1.73, 7.09, 8.05], [4.78, 10.56, 9.12], [0.44, 1.83, 9.14], [0.47, 6.1, 9.3], [1.38, 9.48, 9.24], [4.81, 1.8, 9.45], [4.82, 6.14, 9.16], [-1.0, 12.72, 10.24], [3.6, 3.85, 10.4], [3.62, 8.21, 10.19], [3.65, 12.81, 10.19], [-0.68, 4.07, 10.4], [-0.99, 8.3, 10.2], [7.38, 2.63, 11.78], [1.53, 13.05, 12.11], [6.03, 5.47, 11.92], [4.49, 2.69, 11.89], [3.05, -0.04, 12.08], [4.45, 7.95, 11.98], [3.04, 5.24, 11.83], [1.65, 2.45, 11.9], [8.85, -0.08, 12.0], [2.97, 10.52, 12.12], [1.53, 7.83, 12.17], [0.06, 5.16, 11.96], [0.16, 10.51, 12.19], [-1.32, 7.92, 12.07], [-2.77, 10.51, 12.07], [0.15, 3.46, 12.88], [7.45, 0.86, 12.96], [-1.31, 6.17, 13.11], [5.94, 3.56, 12.96], [4.48, 0.99, 12.95], [5.95, 8.75, 13.05], [4.53, 6.21, 12.97], [3.04, 3.51, 12.99], [1.57, 0.83, 13.06], [4.5, 11.44, 13.03], [3.06, 8.75, 13.05], [1.52, 6.05, 13.06], [1.58, 11.4, 13.25], [0.07, 8.76, 13.13], [-1.33, 11.46, 13.1], [7.43, 4.35, 14.25], [5.96, 1.77, 14.24], [5.95, 7.03, 14.31], [4.5, 4.41, 14.23], [3.05, 1.74, 14.29], [4.49, 9.63, 14.35], [3.02, 6.99, 14.32], [1.57, 4.33, 14.26], [0.1, 1.72, 14.27], [3.06, 12.26, 14.36], [1.57, 9.62, 14.42], [0.13, 6.98, 14.36], [0.11, 12.26, 14.4], [-1.35, 9.64, 14.39], [-2.82, 12.24, 14.35], [0.11, 5.21, 15.54], [7.42, 2.65, 15.44], [-1.34, 7.89, 15.56], [5.95, 5.27, 15.47], [4.51, 2.63, 15.48], [-2.8, 10.48, 15.59], [4.47, 7.86, 15.54], [3.05, 5.24, 15.47], [1.57, 2.62, 15.48], [8.87, -0.06, 15.57], [3.06, 10.48, 15.62], [1.58, 7.87, 15.57], [5.98, 0.04, 15.52], [0.1, 10.48, 15.62], [3.04, 0.01, 15.53], [-1.33, 6.12, 16.72], [5.97, 3.5, 16.67], [5.96, 8.77, 16.78], [4.48, 6.1, 16.71], [3.03, 3.49, 16.71], [4.5, 11.37, 16.83], [3.04, 8.72, 16.81], [1.56, 6.11, 16.75], [0.1, 3.5, 16.69], [7.42, 0.88, 16.7], [1.61, 11.39, 16.77], [0.11, 8.77, 16.81], [4.5, 0.92, 16.72], [-1.37, 11.39, 16.78], [1.59, 0.86, 16.74], [-3.14, 12.88, 0.62], [1.23, 4.1, 0.63], [1.28, 8.49, 0.69], [1.32, 12.82, 0.6], [5.76, 4.08, 0.53], [5.69, 8.43, 0.65], [-1.68, 10.61, 1.55], [2.68, 1.85, 1.47], [2.68, 6.23, 1.54], [2.67, 10.68, 1.44], [7.02, 1.88, 1.26], [-1.7, 6.2, 1.44], [4.86, 11.46, 2.81], [0.46, 2.66, 2.79], [0.48, 7.04, 2.84], [0.49, 11.48, 2.82], [4.89, 2.68, 2.79], [4.88, 7.05, 2.85], [3.5, 0.5, 3.64], [3.5, 4.86, 3.65], [3.49, 9.27, 3.66], [7.86, 0.52, 3.61], [-0.89, 4.86, 3.64], [-0.89, 9.25, 3.66], [-3.08, 12.83, 4.99], [1.3, 4.05, 5.0], [1.28, 8.42, 4.95], [1.3, 12.82, 5.0], [5.69, 4.03, 5.0], [5.69, 8.44, 5.01], [-1.68, 10.64, 5.83], [2.7, 1.86, 5.82], [2.68, 6.25, 5.83], [2.7, 10.66, 5.8], [7.06, 1.86, 5.82], [-1.7, 6.25, 5.83], [4.88, 11.47, 7.12], [0.51, 2.7, 7.13], [0.49, 7.11, 7.24], [0.48, 11.42, 7.3], [4.87, 2.63, 7.24], [4.89, 7.08, 7.15], [3.56, 0.45, 8.07], [3.49, 4.83, 7.99], [3.41, 9.23, 8.0], [7.84, 0.46, 8.01], [-0.89, 4.87, 8.02], [-0.78, 9.31, 8.08], [-3.07, 12.86, 9.33], [1.34, 4.03, 9.37], [1.27, 7.8, 10.49], [1.33, 13.0, 10.35], [5.67, 4.04, 9.36], [5.67, 8.43, 9.34], [-2.24, 10.53, 10.4], [2.38, 1.84, 10.33], [2.81, 6.0, 10.21], [2.95, 10.6, 10.38], [7.17, 1.84, 10.19], [6.83, 6.05, 10.35], [0.11, 10.67, 10.47]], "top_of_the_easiest_route_A": [[2.19, 0.26, 20.64], [2.17, 4.98, 20.78], [2.13, 9.24, 20.64], [6.23, 0.25, 20.74], [6.24, 5.01, 20.77], [-2.13, 9.06, 20.65], [-1.06, 11.27, 21.85], [3.29, 2.58, 21.79], [3.35, 7.0, 21.85], [3.39, 11.31, 21.54], [7.63, 2.66, 21.03], [-0.96, 6.96, 21.7], [0.03, 7.05, 18.05], [7.4, 4.31, 18.06], [-1.31, 9.66, 18.14], [5.98, 6.96, 17.9], [4.49, 4.38, 17.97], [-2.78, 12.29, 18.07], [4.48, 9.56, 18.07], [3.06, 6.92, 18.03], [1.6, 4.38, 18.03], [0.09, 1.75, 17.89], [3.06, 12.15, 18.19], [1.58, 9.6, 18.06], [6.02, 1.68, 18.02], [0.12, 12.3, 17.92], [3.07, 1.72, 18.06], [-1.41, 7.95, 19.09], [5.95, 5.24, 18.94], [-2.85, 10.47, 19.24], [4.56, 7.7, 19.06], [3.01, 5.2, 19.04], [8.91, 0.1, 19.11], [3.03, 10.43, 19.18], [1.57, 7.88, 19.21], [0.08, 5.27, 19.01], [7.46, 2.6, 19.04], [5.96, -0.02, 18.96], [0.19, 10.66, 19.1], [4.57, 2.64, 19.04], [3.08, 0.03, 19.01], [1.53, 2.6, 18.97], [-3.1, 11.27, 20.81], [1.3, 2.8, 20.68], [1.28, 7.08, 20.81], [0.89, 11.25, 20.68], [5.29, 2.73, 20.65], [5.33, 7.13, 20.63], [4.17, 0.26, 21.62], [4.19, 4.74, 21.66], [4.22, 9.08, 21.67], [8.55, 0.3, 20.89], [-0.21, 4.94, 20.76], [-0.11, 9.06, 21.65], [4.81, 10.56, 0.62], [0.27, 1.77, 0.3], [0.41, 6.21, 0.62], [0.45, 10.62, 0.63], [4.82, 1.88, 0.5], [4.82, 6.26, 0.66], [-0.83, 12.8, 1.55], [3.58, 4.01, 1.54], [3.56, 8.43, 1.58], [3.53, 12.8, 1.51], [-0.85, 3.97, 1.52], [-0.83, 8.4, 1.56], [1.32, 0.57, 2.78], [1.34, 4.92, 2.79], [1.34, 9.36, 2.82], [5.73, 0.58, 2.76], [5.74, 4.91, 2.76], [5.72, 9.33, 2.82], [-1.76, 11.53, 3.73], [2.61, 2.73, 3.68], [2.62, 7.14, 3.71], [2.62, 11.54, 3.72], [6.99, 2.72, 3.68], [-1.76, 7.14, 3.69], [4.79, 10.64, 5.0], [0.42, 1.83, 4.96], [0.44, 6.22, 4.96], [0.43, 10.64, 5.01], [4.81, 1.83, 4.97], [4.82, 6.22, 4.95], [-0.84, 12.8, 5.93], [3.54, 4.01, 5.86], [3.52, 8.46, 5.87], [3.51, 12.8, 5.92], [-0.85, 4.01, 5.83], [-0.83, 8.46, 5.89], [1.36, 0.56, 7.16], [1.36, 4.94, 7.1], [1.33, 9.39, 7.2], [5.72, 0.57, 7.18], [5.76, 4.93, 7.08], [5.76, 9.36, 7.12], [-1.75, 11.5, 8.18], [2.65, 2.74, 8.08], [2.61, 7.13, 8.04], [2.48, 11.58, 8.38], [7.01, 2.79, 8.07], [-1.73, 7.16, 7.94], [4.75, 10.58, 9.22], [0.39, 1.91, 9.17], [0.44, 6.21, 9.19], [0.33, 10.59, 9.98], [4.84, 1.87, 9.5], [4.9, 6.18, 9.09], [-1.08, 12.91, 10.28], [3.55, 4.0, 10.28], [3.59, 8.2, 10.13], [3.63, 12.89, 10.37], [-0.71, 4.17, 10.39], [-1.0, 8.26, 10.19], [7.36, 2.67, 11.8], [1.61, 13.01, 11.92], [5.83, 5.39, 12.12], [4.48, 2.71, 11.87], [3.04, -0.02, 12.08], [4.49, 7.78, 12.02], [3.11, 5.38, 11.74], [1.64, 2.46, 11.93], [8.91, -0.07, 12.01], [3.01, 10.47, 12.07], [1.62, 7.75, 12.05], [0.08, 5.16, 11.98], [0.18, 10.51, 11.96], [-1.36, 7.85, 12.02], [-2.73, 10.46, 11.99], [0.15, 3.46, 12.9], [7.45, 0.82, 12.94], [-1.33, 6.13, 13.02], [5.92, 3.53, 13.01], [4.52, 0.94, 12.87], [5.99, 8.74, 13.08], [4.48, 6.14, 13.46], [3.04, 3.45, 12.99], [1.58, 0.8, 13.1], [4.54, 11.39, 12.99], [3.03, 8.7, 12.99], [1.5, 6.1, 13.06], [1.56, 11.35, 13.12], [0.14, 8.75, 12.87], [-1.27, 11.41, 12.98], [7.42, 4.34, 14.26], [5.96, 1.73, 14.23], [5.98, 7.03, 14.39], [4.47, 4.33, 14.34], [3.07, 1.74, 14.27], [4.5, 9.61, 14.32], [2.98, 7.01, 14.39], [1.57, 4.33, 14.26], [0.1, 1.72, 14.27], [3.06, 12.24, 14.29], [1.57, 9.6, 14.33], [0.11, 6.98, 14.32], [0.13, 12.24, 14.32], [-1.32, 9.62, 14.32], [-2.8, 12.21, 14.32], [0.1, 5.19, 15.53], [7.42, 2.62, 15.44], [-1.34, 7.88, 15.52], [5.98, 5.24, 15.54], [4.5, 2.63, 15.47], [-2.8, 10.5, 15.56], [4.47, 7.92, 15.6], [3.0, 5.21, 15.55], [1.57, 2.59, 15.49], [8.87, -0.06, 15.56], [3.06, 10.49, 15.57], [1.59, 7.88, 15.55], [5.99, 0.01, 15.48], [0.1, 10.48, 15.54], [3.05, -0.02, 15.5], [-1.31, 6.12, 16.73], [5.98, 3.47, 16.69], [5.98, 8.78, 16.77], [4.48, 6.09, 16.73], [3.03, 3.46, 16.72], [4.5, 11.36, 16.82], [3.02, 8.73, 16.82], [1.54, 6.12, 16.76], [0.1, 3.49, 16.69], [7.42, 0.85, 16.69], [1.61, 11.38, 16.74], [0.1, 8.78, 16.79], [4.51, 0.89, 16.7], [-1.35, 11.39, 16.76], [1.59, 0.85, 16.73], [-3.14, 12.88, 0.63], [1.23, 4.11, 0.63], [1.28, 8.51, 0.7], [1.31, 12.83, 0.61], [5.75, 4.09, 0.53], [5.69, 8.44, 0.66], [-1.69, 10.63, 1.57], [2.67, 1.86, 1.48], [2.68, 6.25, 1.55], [2.66, 10.69, 1.46], [7.01, 1.88, 1.27], [-1.7, 6.22, 1.44], [4.85, 11.48, 2.85], [0.45, 2.67, 2.8], [0.48, 7.08, 2.85], [0.48, 11.49, 2.86], [4.88, 2.68, 2.8], [4.88, 7.08, 2.84], [3.49, 0.52, 3.67], [3.49, 4.88, 3.65], [3.48, 9.31, 3.68], [7.85, 0.53, 3.63], [-0.89, 4.88, 3.62], [-0.89, 9.29, 3.69], [-3.1, 12.85, 5.04], [1.3, 4.06, 4.99], [1.3, 8.49, 5.03], [1.29, 12.84, 5.06], [5.67, 4.05, 4.99], [5.69, 8.49, 5.01], [-1.69, 10.69, 5.88], [2.68, 1.88, 5.84], [2.68, 6.27, 5.82], [2.64, 10.69, 5.89], [7.04, 1.88, 5.84], [-1.7, 6.28, 5.78], [4.86, 11.51, 7.22], [0.5, 2.72, 7.14], [0.51, 7.13, 7.15], [0.45, 11.51, 7.4], [4.85, 2.68, 7.25], [4.88, 7.13, 7.08], [3.51, 0.54, 8.11], [3.46, 4.88, 8.01], [3.45, 9.26, 8.02], [7.81, 0.49, 8.08], [-0.86, 4.88, 7.93], [-0.84, 9.34, 8.1], [-3.14, 12.91, 9.41], [1.33, 4.11, 9.36], [1.24, 8.48, 9.49], [1.23, 12.87, 10.14], [5.7, 4.08, 9.35], [5.68, 8.49, 9.3], [-2.01, 10.48, 10.36], [2.36, 1.94, 10.34], [4.66, 6.24, 11.13], [2.79, 10.4, 10.35], [7.12, 1.9, 10.22], [7.05, 6.16, 9.97], [2.34, 6.31, 10.32]]}, "notes_on_the_results": {"doubts": ["For the Si interstitial, at the interface: its lowest form has an atom on another element's site, and might come apart.", "For the Si interstitial, at the interface: its route along [010] passes a form with an atom on another element's site, and such routes weren't sought systematically.", "For the Si interstitial, at the interface: in r²SCAN, the cell without the defect is magnetic, which may be an artefact.", "For the Si interstitial, at the interface: the final single point at its lowest form is magnetic, which lowers it by 0.70 eV in r²SCAN, and it wasn't relaxed in that state.", "For the Si interstitial, at the interface: the final single point at its highest point along [100] is magnetic, which lowers it by 0.60 eV in r²SCAN, and it wasn't relaxed in that state.", "For the Si interstitial, at the interface: the final single point at its highest point along [010] is magnetic, which lowers it by 0.54 eV in r²SCAN, and it wasn't relaxed in that state.", "For the Si interstitial, in the perfect crystal: its lowest form has an atom on another element's site, and might come apart.", "r²SCAN gives CoSi moments here that are probably that functional's error, and which have moved its values at such interfaces by up to about 30%. So the other methods are the better guide."]}, "run_times": ["search for forms and paths on the learned potential PET-MAD (250 atoms): 21,319 s on 16 vCPUs (AMD EPYC).", "r²SCAN relaxations of forms, paths and saddles in the DFT code, 39 runs (250 atoms): 185 to 5,606 s each on 16 vCPUs (AMD EPYC, Intel Xeon).", "search for forms and paths on the learned potential PET-MAD, 20 runs (129 to 250 atoms): 3 to 5,616 s each on 8 vCPUs (AMD EPYC, Intel Xeon).", "r²SCAN single point, with a search for lower electronic states, in the DFT code, 34 runs (129 to 433 atoms): 36 to 661 s each on one H100.", "PBEsol stresses of the perfect crystal, for its lattice, in the DFT code (8 atoms): 11 s on 16 vCPUs (AMD EPYC).", "PBEsol single point, with a search for lower electronic states, in the DFT code, 7 runs (129 to 250 atoms): 22 to 55 s each on one H100.", "RPBE stresses of the perfect crystal, for its lattice, in the DFT code (8 atoms): 11 s on 16 vCPUs (AMD EPYC).", "RPBE single point, with a search for lower electronic states, in the DFT code, 6 runs (129 to 250 atoms): 22 to 137 s each on one H100.", "r²SCAN single point, with a search for lower electronic states, in the DFT code, 2 runs (128 to 249 atoms): 32 to 430 s each on one H200.", "RPBE single point, with a search for lower electronic states, in the DFT code, 2 runs (128 to 249 atoms): 22 to 133 s each on one H200.", "r²SCAN relaxations of forms, paths and saddles in the DFT code, 27 runs (129 atoms): 101 to 3,683 s each on 8 vCPUs (AMD EPYC, AMD EPYC 9755, Intel Xeon).", "PBEsol single point, with a search for lower electronic states, in the DFT code (128 atoms): 23 s on one H200.", "r²SCAN relaxation (129 atoms): 127 s on 8 vCPUs (AMD EPYC).", "r²SCAN relaxation (433 atoms): 21 s on one H100."]}